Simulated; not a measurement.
{"title": "Ordered monolayers of R–COOH (R = dodecyl) on bare tetragonal SrTiO₃(001), TiO₂-ended", "method": "Plane-wave PAW DFT in VASP 6.6.1, at 0 K with no vibrations. rev-vdW-DF2 relaxed the structures, and r²SCAN+rVV10, optB88-vdW and BEEF-vdW are single points on those. The three vdW-DFs use VASP's recommended PAW datasets at 500 eV, and r²SCAN+rVV10 harder ones at 600 eV. The single points have real-space projectors, a dipole correction and on a metal a finer mesh of k-points than the relaxations. Smearing is Gaussian, of 0.15 eV on a metal and otherwise 0.03, and energies are extrapolated to none. At each density, rigid molecules with extended chains were packed from random starts, the learned potential PET-MAD-S with D3 relaxed and varied the best of those, and DFT relaxed the lowest few. The free molecule is the lowest of up to four conformers, with its chain extended. A second search on the potential began from the lowest arrangements of the heads and their protons that it had found with ethyl tails.", "known_errors": "This kind of calculation missed our marks against measured monolayers, each of which was compared at its measured density, or else at the one with the lowest energy per molecule. For 33 layers the change of work function was off by 0.5 to 0.6 eV (69 to 87%, by the functional), mostly too negative, which is about as poor as guessing one value. Only 8 of those were measured from a clean face, and there rev-vdW-DF2 was off by 0.4 eV (56%). The tilts of 22 were off by 23° (109%), mostly too large. The thicknesses of 13 were off by 18%, and the densities of 18 by 19%, both mostly too small. The energies are unchecked. A second, harder search of 55 random layers found a packing over 0.1 eV lower for 3 of them, by up to 0.3 eV (16%). It moved their changes of work function, which depend strongly on the packing, by about 0.14 eV (12%) on average, and by up to 1.6 eV. Finer k-points moved 16 layers' energies by at most 0.02 eV (0.3% on average). The layer is a perfect crystal with at most three molecules in its cell, on a flat face. So small a cell can space the heads unevenly, which overstates a layer's crowding. A real layer has disordered chains, domains and pinholes, and may rebuild the face, as thiolates do on Cu, Ag and Au by binding adatoms. The search started from the stated form of the head, with acidic protons free to move, so another form may be lower. No barrier to forming the layer, or to its falling apart, was calculated. The energies leave out the entropy that a gas loses on binding, and any solvent, so they don't by themselves say which density forms. ", "face": {"name": "bare tetragonal SrTiO₃(001), TiO₂-ended", "made": "The slab was cut from the bulk crystal, with 5 planes, of which the lowest 2 are held. Its back is bare and relaxed. It keeps the lattice constants of r²SCAN+rVV10, and was relaxed again in each layer's own cell.", "caveat": "This slab is the plain cut of the crystal's low-temperature form, and leaves out any reconstruction of the real face."}, "molecule": {"formula": "C₁₃H₂₆O₂", "smiles": "OC(=O)CCCCCCCCCCCC", "R": "dodecyl"}, "equation": "R–COOH → RCOO* + H*", "notation": "* marks what is on the face, and a negative energy is downhill from the clean face and the gas. The H* is on one of the face's anions. A tilt is from the face's normal, and the thickness runs from the clean face's highest atom to each molecule's highest, both other than H, and is averaged over the cell's molecules. The change of work function is that of the vacuum level over the face, against that under the slab. It leaves out band bending.", "layers": [{"molecules_per_nm²": 4.95, "area_per_molecule_Å²": 20.2, "molecules_in_the_cell": 3, "k_points": "3×2", "energy_of_the_equation_per_molecule_eV": {"rev-vdW-DF2": -2.66, "r²SCAN+rVV10": -2.9, "optB88-vdW": -3.2, "BEEF-vdW": -2.15}, "energy_per_area_in_rev-vdW-DF2_eV_per_nm²": -13.2, "change_of_work_function_eV": {"rev-vdW-DF2": -0.85, "r²SCAN+rVV10": -0.77, "optB88-vdW": -0.83, "BEEF-vdW": -0.75}, "tilt_of_each_tail_degrees": [31, 31, 32], "thickness_Å": 15.8, "gauche_bonds_within_the_cell's_tails": 0, "each_molecule's_bonds_to_the_face_Å": ["O–Ti 1.97", "O–Ti 2.02, O–Ti 2.04", "O–Ti 2.00"], "packings_relaxed_with_the_potential": 476, "DFT's_other_packings_above_it_eV_per_molecule": [0.06]}, {"molecules_per_nm²": 3.3, "area_per_molecule_Å²": 30.3, "molecules_in_the_cell": 1, "k_points": "3×3", "energy_of_the_equation_per_molecule_eV": {"rev-vdW-DF2": -3.1, "r²SCAN+rVV10": -3.35, "optB88-vdW": -3.62, "BEEF-vdW": -2.67}, "energy_per_area_in_rev-vdW-DF2_eV_per_nm²": -10.2, "change_of_work_function_eV": {"rev-vdW-DF2": -0.95, "r²SCAN+rVV10": -0.9, "optB88-vdW": -0.94, "BEEF-vdW": -0.89}, "tilt_of_each_tail_degrees": [55], "thickness_Å": 11.3, "gauche_bonds_within_the_cell's_tails": 0, "each_molecule's_bonds_to_the_face_Å": ["O–Ti 2.05, O–Ti 2.06"], "packings_relaxed_with_the_potential": 236, "DFT's_other_packings_above_it_eV_per_molecule": [0.08, 0.09]}], "between_the_densities": {"molecules_per_nm²_with_the_lowest_energy_per_molecule": {"rev-vdW-DF2": 3.3, "r²SCAN+rVV10": 3.3, "optB88-vdW": 3.3, "BEEF-vdW": 3.3}, "one_density_is_within_0.05_eV_of_the_lowest_in_every_method": true, "energy_of_each_added_molecule_eV": {"from 3.30 to 4.95 per nm²": {"rev-vdW-DF2": -1.8, "r²SCAN+rVV10": -2.0, "optB88-vdW": -2.3, "BEEF-vdW": -1.1}}, "note": "An added molecule's energy is a small difference between two layers, which magnifies their errors several times."}, "structure_of_one_layer": {"molecules_per_nm²": 4.95, "cell_Å": [[5.502, 0.0, 0.0], [0.0, 11.005, 0.0], [0.0, 0.0, 42.0]], "atoms_Å": ["Ti 2.75 2.67 1.09 held", "Ti 5.50 10.92 1.09 held", "O 1.37 1.44 1.02 held", "O 4.13 4.18 1.00 held", "O 4.11 1.43 1.01 held", "O 1.38 4.19 1.01 held", "Sr 5.50 2.71 2.84 held", "Sr 2.74 10.96 2.84 held", "O 2.76 2.79 2.94 held", "O 5.49 0.02 2.94 held", "Ti 5.48 11.00 4.93", "Ti 2.72 2.72 4.94", "O 4.18 4.08 4.99", "O 1.32 1.45 4.84", "O 1.45 4.19 4.95", "O 4.08 1.33 4.87", "Sr 2.69 11.03 6.78", "Sr 5.46 2.76 6.86", "O 0.10 0.18 6.88", "O 2.75 2.60 6.92", "Ti 2.66 2.90 8.88", "Ti 5.50 10.79 8.80", "O 1.71 1.09 8.99", "O 4.02 4.24 8.69", "O 4.52 1.57 9.03", "O 1.25 3.96 8.71", "Ti 2.75 8.17 1.09 held", "Ti 5.50 5.42 1.09 held", "O 1.37 6.94 1.02 held", "O 4.13 9.68 1.00 held", "O 4.11 6.93 1.01 held", "O 1.38 9.69 1.01 held", "Sr 5.50 8.21 2.84 held", "Sr 2.74 5.46 2.84 held", "O 2.76 8.29 2.94 held", "O 5.49 5.52 2.94 held", "Ti 5.49 5.48 4.95", "Ti 2.72 8.21 4.92", "O 4.17 9.60 5.00", "O 1.31 6.94 4.81", "O 1.42 9.70 4.93", "O 4.08 6.84 4.90", "Sr 2.71 5.51 6.88", "Sr 5.50 8.21 6.79", "O 0.10 5.60 6.89", "O 2.65 8.10 6.87", "Ti 2.83 8.32 8.80", "Ti 5.36 5.52 8.90", "O 1.65 6.68 9.02", "O 4.06 9.73 8.34", "O 4.30 7.01 8.74", "O 1.31 9.46 8.71", "O 2.15 5.86 11.38", "C 0.96 5.68 11.71", "O 0.00 5.42 10.86", "C 0.56 5.86 13.16", "C -0.61 5.03 13.69", "C -0.83 5.35 15.17", "C -1.90 4.51 15.87", "C -2.02 4.85 17.35", "C -3.09 4.03 18.08", "C -3.19 4.36 19.57", "C -4.27 3.55 20.29", "C -4.37 3.87 21.78", "C -5.44 3.06 22.51", "C -5.55 3.39 24.00", "C -6.63 2.57 24.71", "H 1.46 5.71 13.77", "H 0.31 6.94 13.26", "H -1.51 5.23 13.09", "H -0.38 3.95 13.56", "H -1.08 6.42 15.27", "H 0.13 5.22 15.71", "H -1.66 3.44 15.75", "H -2.87 4.66 15.37", "H -1.04 4.69 17.85", "H -2.24 5.93 17.47", "H -2.88 2.95 17.96", "H -4.07 4.20 17.60", "H -3.40 5.44 19.70", "H -2.21 4.18 20.05", "H -5.25 3.73 19.81", "H -4.06 2.47 20.16", "H -4.57 4.95 21.91", "H -3.39 3.69 22.26", "H -6.42 3.23 22.02", "H -5.24 1.98 22.38", "H -4.58 3.21 24.49", "H -5.76 4.46 24.12", "H -6.72 2.84 25.77", "H -6.42 1.49 24.65", "H -7.62 2.73 24.24", "O 5.05 10.30 10.72", "C 4.18 9.55 11.30", "O 3.34 8.80 10.69", "C 4.19 9.55 12.81", "C 3.04 8.81 13.47", "C 3.00 9.04 14.99", "C 1.89 8.27 15.70", "C 1.80 8.56 17.20", "C 0.70 7.76 17.90", "C 0.59 8.05 19.40", "C -0.50 7.24 20.10", "C -0.61 7.55 21.59", "C -1.70 6.74 22.31", "C -1.81 7.06 23.80", "C -2.90 6.25 24.50", "H 5.17 9.12 13.11", "H 4.23 10.61 13.12", "H 2.09 9.17 13.02", "H 3.10 7.73 13.24", "H 2.89 10.12 15.19", "H 3.98 8.76 15.43", "H 2.04 7.18 15.54", "H 0.92 8.51 15.22", "H 2.78 8.33 17.68", "H 1.63 9.64 17.36", "H 0.88 6.67 17.75", "H -0.27 7.97 17.41", "H 0.41 9.13 19.55", "H 1.57 7.84 19.88", "H -1.47 7.45 19.61", "H -0.31 6.16 19.96", "H -0.80 8.63 21.74", "H 0.37 7.35 22.08", "H -2.68 6.94 21.82", "H -1.51 5.66 22.17", "H -0.83 6.86 24.28", "H -2.00 8.14 23.93", "H -2.97 6.51 25.57", "H -2.70 5.17 24.43", "H -3.88 6.44 24.05", "O 2.43 0.64 11.40", "C 2.52 1.85 11.73", "O 2.73 2.81 10.88", "C 2.34 2.24 13.18", "C 1.21 1.45 13.84", "C 1.06 1.74 15.33", "C -0.03 0.91 16.00", "C -0.16 1.19 17.49", "C -1.25 0.37 18.18", "C -1.37 0.67 19.67", "C -2.46 -0.13 20.38", "C -2.57 0.17 21.87", "C -3.65 -0.63 22.59", "C -3.74 -0.32 24.08", "C -4.82 -1.14 24.79", "H 3.30 2.04 13.70", "H 2.18 3.33 13.24", "H 0.26 1.67 13.31", "H 1.40 0.37 13.68", "H 0.85 2.82 15.48", "H 2.03 1.55 15.84", "H 0.18 -0.17 15.84", "H -1.00 1.10 15.50", "H 0.81 1.00 17.99", "H -0.37 2.27 17.64", "H -1.05 -0.71 18.03", "H -2.23 0.57 17.68", "H -1.56 1.75 19.81", "H -0.40 0.47 20.16", "H -3.44 0.07 19.89", "H -2.28 -1.21 20.23", "H -2.75 1.26 22.01", "H -1.59 -0.02 22.35", "H -4.63 -0.43 22.11", "H -3.46 -1.71 22.44", "H -2.76 -0.50 24.56", "H -3.95 0.76 24.22", "H -4.89 -0.88 25.86", "H -4.61 -2.22 24.72", "H -5.81 -0.97 24.34", "H 2.02 6.26 9.89", "H 5.02 2.10 9.69", "H 2.11 0.73 9.86"]}, "run_times": ["rev-vdW-DF2 relaxation of a molecule in VASP, with the learned potential PET-MAD-S choosing the steps, 2 runs (41 atoms): 335 to 336 s each on 32 vCPUs (AMD EPYC).", "single points of a molecule in VASP, in rev-vdW-DF2, optB88-vdW, BEEF-vdW (41 atoms): 373 s on 32 vCPUs (AMD EPYC).", "single points of a molecule in VASP, in r²SCAN+rVV10 (41 atoms): 443 s on 32 vCPUs (AMD EPYC).", "search over packings with the learned potential PET-MAD-S and D3, 6 runs (85 to 175 atoms): 1,102 to 2,567 s each on 32 vCPUs (AMD EPYC, Intel Xeon).", "rev-vdW-DF2 relaxation in VASP, with the learned potential PET-MAD-S choosing the steps, 7 runs (52 to 175 atoms): 250 to 1,670 s each on 32 vCPUs (AMD EPYC, Intel Xeon).", "single points in VASP, in rev-vdW-DF2, optB88-vdW, BEEF-vdW, 3 runs (52 to 175 atoms): 258 to 1,090 s each on 32 vCPUs (Intel Xeon).", "single points in VASP, in r²SCAN+rVV10, 4 runs (26 to 175 atoms): 439 to 2,281 s each on 32 vCPUs (AMD EPYC, Intel Xeon).", "single points in VASP, in rev-vdW-DF2, with spin, 2 runs (67 to 175 atoms): 547 to 1,168 s each on 32 vCPUs (AMD EPYC, Intel Xeon).", "search over packings with the learned potential PET-MAD-S and D3, 6 runs (37 to 67 atoms): 197 to 767 s each on 16 vCPUs (AMD EPYC, Intel Xeon).", "rev-vdW-DF2 relaxation in VASP, with the learned potential PET-MAD-S choosing the steps, 2 runs (26 atoms): 389 to 608 s each on 16 vCPUs (AMD EPYC, Intel Xeon).", "single points in VASP, in rev-vdW-DF2, optB88-vdW, BEEF-vdW (26 atoms): 370 s on 16 vCPUs (AMD EPYC)."]}